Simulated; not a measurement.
{"material": "Pnma PdGe(111) on Cmcm KCuO₂(010)", "family": "metals on semiconductors and insulators", "design": {"substrate": "KCuO2", "film": "PdGe", "fit": 1}, "method": "One abrupt interface between two stoichiometric slabs in vacuum, at 0 K, with the film strained to the substrate. Indices are on the axes of each space group's standard setting. Each crystal was relaxed beforehand in r²SCAN+rVV10 in VASP. The learned potential PET-MAD ranked its faces and endings, and with D3 chose the arrangement, and but for magnetic metals and some other magnets set the film's thinning and inner displacements and each slab's far face, which DFT holds as they are. r²SCAN+rVV10 in our DFT code (PAW, 480 eV, dipole correction) relaxed up to 6 Å on each side of the interface, and the same atoms of each slab alone, for up to three pairs of endings. The values are those of the pair with the highest work of separation less the cost of its two cuts, which is the potential's less what the bare slabs gain in DFT. Band edges are those of the unstrained bulk crystals in HSE06, plus any spin–orbit shift from r²SCAN in VASP, lined up by the atoms' potentials in each slab's middle, and followed to the interface along any field there.", "check_against_measurements": {"summary": "The barriers were compared with published measurements on 249 pairs, whatever face was measured and with a pair's two barriers related by its measured gap, and were 0.45 eV off for electrons and 0.53 for holes (root mean square), with the largest misses on wide gaps. Their differences between two substrates under one metal beat predicting none, though for electrons only narrowly without the gaps of over 5 eV, but those between two metals on one substrate didn't: they were 0.44 eV off against 0.38, though 70% of those measured at 0.2 eV or more had the right sign. The works were compared with those of 62 pairs, mostly from liquid drops on ceramics or glass and then raised by 28% (the median by which the solid metals' calculated surface energies exceed their liquids' measured surface tensions), and were 0.76 J/m² too high on average, most of all on nitrides, SiC and diamond, and their differences were worse than predicting none (1.04 against 0.54 J/m²). The dipole is unchecked. Where two metals' barriers were calculated to differ by 0.65 eV or more, the measured difference was typically a third of that, so a ranking of metals is the calculation's, and may not hold in real contacts. The 25 electron barriers that were calculated at 0.6 eV or less, with 1.5 eV or more for holes, were 0.5 eV too low on average. About a fifth of the library was added after this comparison: most of its magnets, ordered alloys and semimetals, every crystal of over 24 atoms, and those with Pr, Nd or a noble gas. Eleven electron barriers with those metals, seven of them Cr's, were then 0.77 eV off, or 0.43 without Cr on BN, which was 2.2 eV too low. Three more were stopped unfinished.", "properties": {"electron barrier": {"bar": "missed, with an error in a change of substrate of 0.63 eV, against a bar of 0.40 and 1.31 for predicting no change", "least_change_taken_as_resolved": "0.65 eV"}, "hole barrier": {"bar": "missed, with an error in a change of substrate of 0.80 eV, against a bar of 0.40 and 1.71 for predicting no change", "least_change_taken_as_resolved": "0.8 eV"}}, "failed": {"a barrier's change between two metals on one substrate": "an error of 0.44 eV, against a bar of 0.40 and 0.38 for predicting no change", "work of separation": "an error in a change of 1.04 J/m², against a bar of 0.45 and 0.54 for predicting no change"}}, "known_limit": "Against measurements of liquid metals on crystals with a gap, this method's works of separation did worse than predicting no change. They are those of ideal, clean faces, and can be many times the measured ones, above all on diamond, SiC and nitrides. Our DFT code often warns that a k-mesh, which is shifted off Γ, lacks the crystal's symmetry. For 107 bulk crystals with that warning, the HSE06 gaps were within 0.1 eV of VASP's. Its effect on the slabs is untested.", "warnings": ["Nothing tests how far the two crystals would react in time, or whether this interface could be grown. Other faces, endings or oxygen contents can give very different values."], "substrate": {"formula": "KCuO2", "space_group": "Cmcm", "lattice_lengths_A": [4.301, 11.591, 5.406], "face": "(010)", "cells_in_the_ending": 1, "outer_planes_before_relaxing": "K, O₂ at 1.1 Å, Cu₂ at 2.3 Å", "on_the_relaxed_bare_face": "each element's outermost atom lies at a depth of 0.0 Å for K, 0.9 Å for O and 2.1 Å for Cu", "hse06_gap_eV": 2.94, "r2scan_rvv10_gap_without_spin_orbit_coupling_eV": 1.23, "spin_orbit_coupling_included": true, "bare_ionisation_energy_eV": 4.3, "bare_electron_affinity_eV": 1.36}, "film": {"formula": "PdGe", "space_group": "Pnma", "lattice_lengths_A": [5.766, 3.518, 6.301], "face": "(111)", "cells_in_the_ending": 1, "outer_planes_before_relaxing": "Pd, Pd at 0.3 Å, PdGe at 1.2 Å, PdGe₂ at 1.6 Å", "on_the_relaxed_bare_face": "each element's outermost atom lies at a depth of 0.0 Å for Pd and 0.6 Å for Ge", "note": "The lattice lengths are the unstrained crystal's, and the bare levels the strained film's.", "bare_work_function_eV": 4.52}, "fit": "1 cell of PdGe(111) on 2 of KCuO₂(010), with [01-1] along [10-1], in 46.5 Å² and 104 atoms; the film is strained by +3.1% and −4.3% in the plane and +0.9% along its normal", "values": {"electron_barrier_eV": 0.68, "hole_barrier_eV": 2.26, "work_of_separation_J_per_m2": 0.54, "shortest_distance_across_A": 2.15, "interface_dipole_eV": 2.49}, "standard_errors": {}, "definitions": {"electron_barrier_eV": "The substrate's conduction edge less the Fermi level.", "hole_barrier_eV": "The Fermi level less the substrate's valence edge.", "work_of_separation_J_per_m2": "The energy to part the interface into two relaxed slabs, with the film still strained.", "shortest_distance_across_A": "The shortest distance between an atom of the substrate and one of the film.", "interface_dipole_eV": "How far joining raises the film's levels against the substrate's, from where a common vacuum level puts them."}, "search": ["the learned potential PET-MAD, with D3's dispersion, relaxed 30 placings of 3 pairs of endings, and has a work of separation of 0.67 J/m² for this one", "KCuO₂ ends, before relaxing and in one cell of its face, in K, O₂ at 1.1 Å, Cu₂ at 2.3 Å", "PdGe ends, before relaxing and in one cell of its face, in Pd, Pd at 0.3 Å, PdGe at 1.2 Å, PdGe₂ at 1.6 Å"], "other_endings": ["in the same DFT with PdGe ending in Pd, PdGe at 0.9 Å, PdGe₂ at 1.3 Å, Ge at 1.6 Å (the cut goes through a plane of Pd₂, and leaves it partly filled, with Pd), which ranks 0.13 J/m² behind: electron barrier 0.90 eV, hole barrier 2.05 eV, dipole +2.46 eV and work of separation 0.39 J/m², with a bare work function of 4.71 eV for PdGe and Pd–O nearest across (its joined cell's furthest atom, of K, moved 0.63 Å)", "in the same DFT with PdGe ending in PdGe, PdGe₂ at 0.4 Å, Ge at 0.8 Å, Pd₂ at 1.7 Å, which ranks 0.25 J/m² behind: electron barrier 1.64 eV, hole barrier 1.30 eV, dipole +1.73 eV and work of separation 0.30 J/m², with a bare work function of 4.73 eV for PdGe and Ge–O nearest across (its joined cell's furthest atom, of Ge, moved 0.39 Å)"], "bonding": "shortest distance across 2.15 Å (Pd–O, the film's atom first); contacts within 1.17 times their covalent radii and 0.7 Å of both atoms' shortest: Pd–O 4.3 per nm² at 2.15–2.26 Å, Ge–K 8.6 per nm² at 3.19–3.50 Å, Pd–K 4.3 per nm² at 3.20–3.59 Å", "structure": {"cell_A": [[4.301, 5.406, 0.0], [-4.301, 5.406, 0.0], [0.0, 0.0, 50.4]], "symbols": "K O O Cu Cu O O K K O O Cu Cu O O K K O O Cu Cu O O K K O O Cu Cu O O K K O O Cu Cu O O K K O O Cu Cu O O K K O O Cu Cu O O K K O O Cu Cu O O K Ge Pd Ge Ge Pd Ge Pd Pd Ge Pd Ge Ge Pd Ge Pd Pd Ge Pd Ge Ge Pd Ge Pd Pd Ge Pd Ge Ge Pd Ge Pd Pd Ge Pd Ge Ge Pd Ge Pd Pd", "substrate_atoms": 64, "positions_from_the_learned_potential_A": [[-2.14, 6.76, 7.49], [0.0, 2.68, 8.41], [0.01, 0.03, 8.41], [0.0, 9.46, 9.59], [0.0, 1.35, 9.66], [-0.0, 2.73, 10.84], [0.0, 5.38, 10.84], [2.16, 4.05, 11.93], [0.0, 1.35, 13.09], [-2.15, 8.08, 14.18], [-2.15, 5.43, 14.18], [2.15, 4.05, 15.37], [-2.15, 6.76, 15.43], [2.15, 2.73, 16.63], [2.15, 5.38, 16.63], [0.0, 4.05, 17.72], [-2.15, 6.76, 18.89], [0.0, 2.68, 19.98], [0.0, 0.03, 19.98], [-0.0, 9.46, 21.17], [0.0, 1.35, 21.23], [0.0, 2.73, 22.42], [0.0, 5.38, 22.42], [2.15, 4.05, 23.51], [0.0, 1.36, 24.7], [-2.03, 8.04, 25.76], [-2.1, 5.42, 25.88], [2.11, 4.06, 26.88], [-1.94, 6.77, 27.08], [-1.87, 8.21, 28.17], [1.68, 5.34, 28.1], [-0.25, 10.32, 28.82], [2.16, 6.76, 7.49], [0.0, 8.08, 8.41], [0.01, 5.43, 8.41], [0.0, 4.06, 9.59], [0.0, 6.76, 9.66], [-0.0, 8.14, 10.84], [0.0, 10.78, 10.84], [-2.14, 4.05, 11.93], [0.0, 6.76, 13.09], [2.15, 8.08, 14.18], [2.15, 5.43, 14.18], [-2.15, 4.05, 15.37], [2.15, 6.76, 15.43], [-2.15, 2.73, 16.63], [-2.15, 5.38, 16.63], [0.0, 9.46, 17.72], [2.15, 6.76, 18.89], [0.0, 8.08, 19.98], [0.0, 5.43, 19.98], [-0.0, 4.05, 21.17], [0.0, 6.76, 21.23], [0.0, 8.14, 22.42], [0.0, 10.79, 22.42], [-2.15, 4.05, 23.51], [-0.02, 6.75, 24.59], [2.09, 8.13, 25.83], [2.05, 5.46, 25.71], [-2.21, 4.06, 27.06], [1.87, 6.75, 26.99], [1.85, 8.08, 28.27], [-1.97, 5.4, 28.35], [0.05, 3.43, 28.81], [2.55, 6.05, 42.91], [2.21, 3.61, 42.56], [-0.28, 4.0, 42.76], [-1.26, 6.6, 42.6], [0.56, 1.35, 42.29], [0.42, 9.65, 42.24], [-2.01, 2.7, 41.44], [0.74, 5.77, 41.05], [2.62, 4.11, 40.24], [-1.9, 7.02, 40.03], [-0.11, 1.8, 39.96], [-1.05, 4.52, 39.89], [-3.54, 4.72, 39.66], [0.57, 7.66, 39.49], [2.42, 6.0, 38.62], [0.84, 3.64, 38.35], [-1.6, 7.36, 37.57], [-1.77, 4.89, 37.34], [0.02, 10.47, 37.23], [-0.91, 2.39, 37.08], [0.88, 7.98, 36.97], [0.71, 5.51, 36.73], [2.57, 3.82, 35.94], [1.0, 1.43, 35.65], [-1.43, 5.18, 34.86], [-1.64, 2.7, 34.54], [0.17, 8.31, 34.47], [3.47, 5.66, 34.4], [0.97, 5.81, 34.22], [0.8, 3.33, 34.11], [-1.59, 7.09, 33.25], [-3.19, 4.82, 33.06], [-1.46, 3.16, 31.98], [2.88, 6.02, 32.0], [0.28, 6.14, 31.68], [-0.6, 8.92, 31.71], [1.18, 3.79, 31.77], [0.89, 1.35, 31.41], [-1.7, 5.21, 30.57], [1.17, 7.89, 30.28]], "relaxed_positions_A": [[-2.14, 6.76, 7.49], [0.0, 2.68, 8.41], [0.01, 0.03, 8.41], [0.0, 9.46, 9.59], [0.0, 1.35, 9.66], [-0.0, 2.73, 10.84], [0.0, 5.38, 10.84], [2.16, 4.05, 11.93], [0.0, 1.35, 13.09], [-2.15, 8.08, 14.18], [-2.15, 5.43, 14.18], [2.15, 4.05, 15.37], [-2.15, 6.76, 15.43], [2.15, 2.73, 16.63], [2.15, 5.38, 16.63], [0.0, 4.05, 17.72], [-2.15, 6.76, 18.89], [0.0, 2.68, 19.98], [0.0, 0.03, 19.98], [0.0, 9.46, 21.17], [0.0, 1.35, 21.23], [0.0, 2.73, 22.42], [0.0, 5.38, 22.42], [2.15, 4.05, 23.51], [0.0, 1.36, 24.72], [-2.04, 8.04, 25.75], [-2.1, 5.43, 25.87], [2.11, 4.06, 26.87], [-1.95, 6.78, 27.08], [-1.88, 8.21, 28.16], [1.73, 5.36, 28.09], [-0.23, 10.3, 28.84], [2.16, 6.76, 7.49], [0.0, 8.08, 8.41], [0.01, 5.43, 8.41], [0.0, 4.06, 9.59], [0.0, 6.76, 9.66], [-0.0, 8.14, 10.84], [0.0, 10.78, 10.84], [-2.14, 4.05, 11.93], [0.0, 6.76, 13.09], [2.15, 8.08, 14.18], [2.15, 5.43, 14.18], [-2.15, 4.05, 15.37], [2.15, 6.76, 15.43], [-2.15, 2.73, 16.63], [-2.15, 5.38, 16.63], [0.0, 9.46, 17.72], [2.15, 6.76, 18.89], [0.0, 8.08, 19.98], [0.0, 5.43, 19.98], [0.0, 4.05, 21.17], [0.0, 6.76, 21.23], [0.0, 8.14, 22.42], [0.0, 10.79, 22.42], [-2.15, 4.05, 23.51], [-0.03, 6.75, 24.61], [2.08, 8.13, 25.81], [2.04, 5.47, 25.7], [-2.19, 4.06, 27.05], [1.9, 6.76, 26.99], [1.9, 8.08, 28.27], [-1.98, 5.4, 28.35], [0.07, 3.5, 28.84], [2.52, 6.05, 42.94], [2.19, 3.6, 42.59], [-0.3, 4.0, 42.79], [-1.28, 6.6, 42.63], [0.53, 1.35, 42.32], [0.4, 9.65, 42.27], [-2.03, 2.7, 41.47], [0.72, 5.77, 41.08], [2.6, 4.1, 40.27], [-1.92, 7.02, 40.06], [-0.13, 1.8, 39.99], [-1.07, 4.52, 39.92], [-3.56, 4.72, 39.69], [0.55, 7.66, 39.53], [2.4, 5.99, 38.66], [0.82, 3.63, 38.39], [-1.62, 7.36, 37.61], [-1.79, 4.88, 37.37], [-0.0, 10.47, 37.26], [-0.93, 2.39, 37.11], [0.86, 7.98, 37.01], [0.68, 5.5, 36.77], [2.55, 3.81, 35.97], [0.97, 1.43, 35.7], [-1.46, 5.18, 34.88], [-1.65, 2.71, 34.58], [0.15, 8.31, 34.49], [3.47, 5.66, 34.41], [0.96, 5.81, 34.26], [0.8, 3.32, 34.15], [-1.59, 7.06, 33.23], [-3.21, 4.8, 33.02], [-1.41, 3.17, 32.01], [2.85, 6.01, 32.02], [0.31, 6.13, 31.68], [-0.62, 8.89, 31.67], [1.18, 3.78, 31.83], [0.86, 1.36, 31.41], [-1.72, 5.25, 30.59], [1.23, 7.9, 30.3]], "largest_force_eV_per_A": 0.021}, "run_times": ["structure search with the learned potential PET-MAD and D3 (104 atoms): 172 s on 16 vCPUs (Intel Xeon).", "r²SCAN+rVV10 potentials and edges of a bulk crystal in our DFT code (8 atoms): 5 s on 16 vCPUs (AMD EPYC).", "HSE06 band edges of a bulk crystal in our DFT code (8 atoms): 12 s on 16 vCPUs (AMD EPYC).", "r²SCAN+rVV10 relaxation of a slab in our DFT code, 7 runs (40 to 104 atoms): 120 to 1,999 s each on 16 vCPUs (AMD EPYC, Intel Xeon).", "r²SCAN+rVV10 single point of a slab in our DFT code, 7 runs (40 to 104 atoms): 84 to 848 s each on 16 vCPUs (Intel Xeon)."]}